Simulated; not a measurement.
{"formula": "Fr2In2(Te4O10)(TeO3)2", "space_group": "P-1", "property": "Bader charges", "method": {"name": "r²SCAN, with Bader's analysis of the density", "program": "our DFT code", "known_error": "In our tests on over 100 crystals, our DFT code's and VASP's mean charges of an element differed by 0.01 e in the median, and by about 0.3 e at most, in perchlorates, where our DFT code's match a calculation with all the electrons."}, "notes": ["Sites are numbered by element in the order of the structure's list, and are given only where an element's atoms differ by 0.05 e or more.", "A Bader charge is not an oxidation state: in a salt it's usually smaller, and in an alloy it also counts how the atoms share the space.", "Our own script averages the atoms' charges, and gives any maximum of the density on a bond between two like atoms of a non-metal or metalloid to those atoms.", "The values leave out spin–orbit coupling.", "The remaining notes are on the crystal's structure and ground state.", "Nearly all the compounds of Fr from which the hull is built are copies of like elements' compounds, so a missing competing phase is likelier than usual.", "The gap in r²SCAN is typically 20 to 30% too narrow, by our tests."], "structure": {"cell": {"a": 5.849, "b": 7.929, "c": 11.416, "alpha": 79.26, "beta": 89.43, "gamma": 69.79}, "sites": [["Fr", "2i", 0.184, 0.6086, 0.3413], ["In", "1a", 0, 0, 0], ["In", "1f", 0.5, 0, 0.5], ["Te", "2i", 0.0755, 0.8287, 0.6537], ["Te", "2i", 0.2169, 0.5159, 0.9212], ["Te", "2i", 0.4868, 0.0215, 0.1663], ["O", "2i", 0.1121, 0.4693, 0.1006], ["O", "2i", 0.1698, 0.7606, 0.921], ["O", "2i", 0.1618, 0.2152, 0.4309], ["O", "2i", 0.222, 0.5808, 0.7357], ["O", "2i", 0.237, 0.1257, 0.8997], ["O", "2i", 0.2792, 0.894, 0.1448], ["O", "2i", 0.3015, 0.812, 0.5364], ["O", "2i", 0.4154, 0.0794, 0.6726]], "relaxed_in": "r²SCAN", "starting_structure": "a guess, made by putting other elements into another crystal's structure, with its cell estimated from like compounds, by learned potentials and a fit to DFT's volumes"}, "values": {"mean_charges_e": {"Fr": 0.92, "In": 2.06, "Te": 2.32, "O": -1.24}, "charges_of_unlike_sites_e": {"Te1": 2.29, "Te2": 2.38, "Te3": 2.28}, "mean_basin_volumes_Å3": {"Fr": 40.7, "In": 11.6, "Te": 19.6, "O": 16.4}}, "ground_state": {"method": "r²SCAN", "program": "our DFT code", "energy_above_hull_meV_per_atom": 0, "magnetic_order": "none"}, "run_times": {"this_property": ["Our DFT code, r²SCAN single point with Bader charges (26 atoms, 100 k-points): 90 s on 16 vCPUs (Intel Xeon)."]}}